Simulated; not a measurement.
{"material": "Pm-3m HoMg(100) on Pnna GeAsSe(001)", "family": "metals on semiconductors and insulators", "design": {"substrate": "GeAsSe", "film": "HoMg", "fit": 1}, "method": "One abrupt interface between two stoichiometric slabs in vacuum, at 0 K, with the film strained to the substrate. Indices are on the axes of each space group's standard setting. Each crystal was relaxed beforehand in r²SCAN+rVV10 in VASP. The learned potential PET-MAD ranked its faces and endings, and with D3 chose the arrangement, and but for magnetic metals and some other magnets set the film's thinning and inner displacements and each slab's far face, which DFT holds as they are. r²SCAN+rVV10 in our DFT code (PAW, 480 eV, dipole correction) relaxed up to 6 Å on each side of the interface, and the same atoms of each slab alone, for up to three pairs of endings. The values are those of the pair with the highest work of separation less the cost of its two cuts, which is the potential's less what the bare slabs gain in DFT. Band edges are those of the unstrained bulk crystals in HSE06, plus any spin–orbit shift from r²SCAN in VASP, lined up by the atoms' potentials in each slab's middle, and followed to the interface along any field there.", "check_against_measurements": {"summary": "The barriers were compared with published measurements on 249 pairs, whatever face was measured and with a pair's two barriers related by its measured gap, and were 0.45 eV off for electrons and 0.53 for holes (root mean square), with the largest misses on wide gaps. Their differences between two substrates under one metal beat predicting none, though for electrons only narrowly without the gaps of over 5 eV, but those between two metals on one substrate didn't: they were 0.44 eV off against 0.38, though 70% of those measured at 0.2 eV or more had the right sign. The works were compared with those of 62 pairs, mostly from liquid drops on ceramics or glass and then raised by 28% (the median by which the solid metals' calculated surface energies exceed their liquids' measured surface tensions), and were 0.76 J/m² too high on average, most of all on nitrides, SiC and diamond, and their differences were worse than predicting none (1.04 against 0.54 J/m²). The dipole is unchecked. Where two metals' barriers were calculated to differ by 0.65 eV or more, the measured difference was typically a third of that, so a ranking of metals is the calculation's, and may not hold in real contacts. The 25 electron barriers that were calculated at 0.6 eV or less, with 1.5 eV or more for holes, were 0.5 eV too low on average. About a fifth of the library was added after this comparison: most of its magnets, ordered alloys and semimetals, every crystal of over 24 atoms, and those with Pr, Nd or a noble gas. Eleven electron barriers with those metals, seven of them Cr's, were then 0.77 eV off, or 0.43 without Cr on BN, which was 2.2 eV too low. Three more were stopped unfinished.", "properties": {"electron barrier": {"bar": "missed, with an error in a change of substrate of 0.63 eV, against a bar of 0.40 and 1.31 for predicting no change", "least_change_taken_as_resolved": "0.65 eV"}, "hole barrier": {"bar": "missed, with an error in a change of substrate of 0.80 eV, against a bar of 0.40 and 1.71 for predicting no change", "least_change_taken_as_resolved": "0.8 eV"}}, "failed": {"a barrier's change between two metals on one substrate": "an error of 0.44 eV, against a bar of 0.40 and 0.38 for predicting no change", "work of separation": "an error in a change of 1.04 J/m², against a bar of 0.45 and 0.54 for predicting no change"}}, "known_limit": "Against measurements of liquid metals on crystals with a gap, this method's works of separation did worse than predicting no change. They are those of ideal, clean faces, and can be many times the measured ones, above all on diamond, SiC and nitrides. Where our DFT code holds a lanthanide's 4f shell in the core, it uses pslibrary's PAW files with an added f projector. That projector was set by agreement with VASP, so a repeat in VASP isn't wholly independent.", "warnings": ["The 4f electrons of Ho are held in the core, as for a trivalent atom, by pslibrary's PAW files with an added f projector that was set by agreement with VASP.", "Nothing tests how far the two crystals would react in time, or whether this interface could be grown. Other faces, endings or oxygen contents can give very different values."], "caution": "Some of these results are doubtful; see the notes after them.", "substrate": {"formula": "GeAsSe", "space_group": "Pnna", "lattice_lengths_A": [5.091, 10.189, 11.843], "face": "(001)", "cells_in_the_ending": 1, "outer_planes_before_relaxing": "As₂Se₂, Ge₃ at 1.6 Å, Ge at 1.8 Å", "on_the_relaxed_bare_face": "each element's outermost atom lies at a depth of 0.0 Å for Se, 0.3 Å for As and 1.5 Å for Ge", "hse06_gap_eV": 2.28, "r2scan_rvv10_gap_without_spin_orbit_coupling_eV": 1.83, "spin_orbit_coupling_included": true, "bare_ionisation_energy_eV": 6.04, "bare_electron_affinity_eV": 3.76}, "film": {"formula": "HoMg", "space_group": "Pm-3m", "lattice_lengths_A": [3.764, 3.764, 3.764], "face": "(100)", "cells_in_the_ending": 1, "outer_planes_before_relaxing": "Ho, Mg at 1.9 Å", "on_the_relaxed_bare_face": "each element's outermost atom lies at a depth of 0.0 Å for Ho and 1.9 Å for Mg", "note": "The lattice lengths are the unstrained crystal's, and the bare levels the strained film's.", "bare_work_function_eV": 3.05}, "fit": "4 cells of HoMg(100) on 1 of GeAsSe(001), with [011] along [100], in 51.9 Å² and 80 atoms; the film is strained by −4.3% and −4.3% in the plane and +6.4% along its normal", "values": {"electron_barrier_eV": 1.53, "hole_barrier_eV": 0.75, "work_of_separation_J_per_m2": 3.94, "shortest_distance_across_A": 2.64, "interface_dipole_eV": -2.24}, "standard_errors": {}, "definitions": {"electron_barrier_eV": "The substrate's conduction edge less the Fermi level.", "hole_barrier_eV": "The Fermi level less the substrate's valence edge.", "work_of_separation_J_per_m2": "The energy to part the interface into two relaxed slabs, with the film still strained.", "shortest_distance_across_A": "The shortest distance between an atom of the substrate and one of the film.", "interface_dipole_eV": "How far joining raises the film's levels against the substrate's, from where a common vacuum level puts them."}, "search": ["the learned potential PET-MAD, with D3's dispersion, relaxed 32 placings of 2 pairs of endings, and has a work of separation of 3.44 J/m² for this one", "GeAsSe ends, before relaxing and in one cell of its face, in As₂Se₂, Ge₃ at 1.6 Å, Ge at 1.8 Å", "HoMg ends, before relaxing and in one cell of its face, in Ho, Mg at 1.9 Å", "the potential has no spin, and was given Y in place of Ho"], "other_endings": [], "bonding": "shortest distance across 2.64 Å (Ho–Se, the film's atom first); contacts within 1.17 times their covalent radii and 0.7 Å of both atoms' shortest: Ho–Se 15.4 per nm² at 2.64–2.79 Å, Mg–As 1.9 per nm² at 2.64 Å, Mg–Se 1.9 per nm² at 2.66 Å, Ho–As 19.3 per nm² at 2.71–3.34 Å, Ho–Ge 9.6 per nm² at 2.87–3.42 Å", "structure": {"cell_A": [[5.091, 0.0, 0.0], [0.0, 10.189, 0.0], [0.0, 0.0, 50.4]], "symbols": "Se Se As As Ge Ge Ge Ge As As Se Se Se Se As As Ge Ge Ge Ge As As Se Se Se Se As As Ge Ge Ge Ge As As Se Se Se Se As As Ge Ge Ge Ge As As Se Se Mg Ho Mg Ho Mg Ho Mg Ho Mg Ho Mg Ho Mg Ho Mg Ho Mg Ho Mg Ho Mg Ho Mg Ho Mg Ho Mg Ho Mg Ho Mg Ho", "substrate_atoms": 48, "positions_from_the_learned_potential_A": [[4.74, 1.58, 6.62], [2.9, 8.61, 6.62], [0.4, 5.96, 6.89], [2.15, 4.23, 6.89], [3.82, 10.19, 8.1], [1.52, 7.64, 8.29], [1.03, 2.56, 8.29], [3.82, 5.1, 8.5], [0.41, 9.31, 9.7], [2.15, 0.88, 9.69], [4.72, 3.49, 9.97], [2.92, 6.7, 9.97], [0.36, 6.69, 12.6], [2.18, 3.5, 12.6], [4.69, 0.87, 12.83], [2.95, 9.32, 12.83], [1.27, 5.09, 14.08], [3.6, 2.55, 14.26], [4.04, 7.64, 14.26], [1.27, 0.0, 14.43], [4.69, 4.22, 15.68], [2.95, 5.97, 15.68], [0.36, 8.6, 15.92], [2.18, 1.59, 15.92], [4.73, 1.59, 18.52], [2.91, 8.6, 18.52], [0.4, 5.97, 18.75], [2.15, 4.22, 18.75], [3.82, 0.0, 20.0], [1.5, 7.64, 20.18], [1.05, 2.55, 20.18], [3.82, 5.09, 20.35], [0.4, 9.32, 21.6], [2.15, 0.87, 21.6], [4.73, 3.5, 21.84], [2.91, 6.69, 21.84], [0.58, 6.79, 24.39], [2.13, 3.6, 24.5], [4.6, 0.97, 24.68], [3.01, 9.28, 24.55], [1.23, 5.16, 26.0], [3.13, 2.31, 26.28], [4.24, 7.73, 26.02], [1.45, 0.34, 26.02], [3.4, 5.91, 27.54], [0.79, 8.69, 27.72], [3.33, 0.73, 28.89], [0.83, 3.17, 28.57], [3.36, 0.73, 43.78], [0.81, 0.73, 41.69], [3.36, 0.73, 39.63], [0.81, 0.73, 37.59], [3.35, 0.73, 35.59], [0.8, 0.73, 33.54], [3.34, 0.77, 31.59], [0.78, 0.63, 29.65], [3.36, 5.82, 43.78], [0.81, 5.82, 41.69], [3.36, 5.82, 39.63], [0.81, 5.82, 37.59], [3.35, 5.82, 35.59], [0.81, 5.8, 33.59], [3.37, 5.83, 31.45], [0.87, 5.95, 28.83], [0.81, 3.28, 43.78], [3.36, 3.28, 41.69], [0.81, 3.28, 39.63], [3.35, 3.28, 37.59], [0.81, 3.28, 35.59], [3.36, 3.3, 33.53], [0.83, 3.38, 31.43], [3.39, 3.45, 29.18], [0.81, 8.37, 43.78], [3.36, 8.37, 41.69], [0.81, 8.37, 39.63], [3.35, 8.37, 37.59], [0.81, 8.37, 35.59], [3.35, 8.36, 33.53], [0.81, 8.21, 31.51], [3.35, 8.25, 29.19]], "relaxed_positions_A": [[4.74, 1.58, 6.62], [2.9, 8.61, 6.62], [0.4, 5.96, 6.89], [2.15, 4.23, 6.89], [3.82, 10.19, 8.1], [1.52, 7.64, 8.29], [1.03, 2.56, 8.29], [3.82, 5.1, 8.5], [0.41, 9.31, 9.7], [2.15, 0.88, 9.69], [4.72, 3.49, 9.97], [2.92, 6.7, 9.97], [0.36, 6.69, 12.6], [2.18, 3.5, 12.6], [4.69, 0.87, 12.83], [2.95, 9.32, 12.83], [1.27, 5.09, 14.08], [3.6, 2.55, 14.26], [4.04, 7.64, 14.26], [1.27, 0.0, 14.43], [4.69, 4.22, 15.68], [2.95, 5.97, 15.68], [0.36, 8.6, 15.92], [2.18, 1.59, 15.92], [4.73, 1.59, 18.52], [2.91, 8.6, 18.52], [0.4, 5.97, 18.75], [2.15, 4.22, 18.75], [3.82, 0.0, 20.0], [1.5, 7.64, 20.18], [1.05, 2.55, 20.18], [3.82, 5.09, 20.35], [0.4, 9.32, 21.6], [2.15, 0.87, 21.6], [4.73, 3.5, 21.84], [2.91, 6.69, 21.84], [0.36, 6.53, 23.89], [2.17, 3.23, 24.45], [4.36, 0.5, 25.17], [2.68, 8.91, 24.91], [1.7, 5.31, 25.49], [2.99, 2.21, 26.49], [3.87, 6.72, 25.65], [1.24, 0.09, 26.54], [3.3, 6.24, 29.24], [0.98, 8.66, 28.74], [3.44, 0.82, 29.36], [0.79, 3.3, 28.86], [3.41, 0.84, 44.21], [0.86, 0.84, 42.11], [3.41, 0.84, 40.06], [0.86, 0.84, 38.02], [3.4, 0.84, 36.01], [0.87, 0.8, 33.94], [3.42, 0.82, 32.02], [0.88, 0.82, 30.1], [3.41, 5.94, 44.21], [0.86, 5.94, 42.11], [3.41, 5.94, 40.06], [0.86, 5.94, 38.02], [3.4, 5.94, 36.01], [0.86, 5.96, 34.12], [3.41, 6.02, 31.86], [0.71, 5.96, 28.1], [0.86, 3.39, 44.21], [3.41, 3.39, 42.11], [0.86, 3.39, 40.06], [3.4, 3.39, 38.02], [0.86, 3.39, 36.01], [3.39, 3.4, 33.93], [0.82, 3.56, 31.92], [3.33, 3.56, 29.65], [0.86, 8.48, 44.21], [3.41, 8.48, 42.11], [0.86, 8.48, 40.06], [3.4, 8.48, 38.02], [0.86, 8.48, 36.01], [3.41, 8.48, 34.05], [0.88, 8.26, 31.78], [3.53, 8.74, 27.75]], "largest_force_eV_per_A": 0.031}, "notes_on_the_results": {"warnings": ["The joined cell has rearranged, moving an atom of As in GeAsSe by 3.5 Å and an atom of Ho in HoMg by 2.3 Å, and another search could end elsewhere.", "The crystals have begun to react or mix, and the values include that. These atoms have lost at least half of their shortest bonds to their own crystal, and are bonded to the other: 3 Ge of GeAsSe (from As to Ho), 1 As of GeAsSe (from Ge to Mg), 1 As of GeAsSe (from Ge to Ho), 2 Se of GeAsSe (from Ge to Ho) and 2 Ho of HoMg (from Mg to As)."]}, "run_times": ["structure search with the learned potential PET-MAD and D3 (80 atoms): 191 s on 16 vCPUs (AMD EPYC).", "r²SCAN+rVV10 potentials and edges of a bulk crystal in our DFT code (24 atoms): 32 s on 16 vCPUs (Intel Xeon).", "HSE06 band edges of a bulk crystal in our DFT code (24 atoms): 33 s on 60 vCPUs (Intel Xeon).", "r²SCAN+rVV10 relaxation of a slab in our DFT code, 3 runs (32 to 80 atoms): 51 to 463 s each on 16 vCPUs (AMD EPYC).", "r²SCAN+rVV10 single point of a slab in our DFT code, 3 runs (32 to 80 atoms): 70 to 188 s each on 16 vCPUs (AMD EPYC)."]}